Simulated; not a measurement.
{"reaction": "RhCp(CO)2 + AlCl3 → RhCl(CO)2 + AlCpCl2", "what": "Exchange of ligands in the gas: Cp on Rh changes places with Cl on the Al of AlCl3.", "abbreviations": {"Cp": "cyclopentadienyl, C5H5"}, "about": "One reaction of two uncharged molecules in the gas. The first is a precursor for atomic layer or chemical vapour deposition, a fragment of one or the product of its earlier exchanges, and the other a co-reactant, etchant, by-product or radical that it may meet. Such reactions run where doses overlap, and are only analogues of those on a surface. The reaction was listed by rule, so the same pair may react faster in another way, and its molecules may never have been made. Each is taken as a monomer, though some, such as BH3 and many of Al's, dimerise. Formulas show which atoms are joined, and no multiple bonds.", "method": {"program": "PySCF 2.15.1, in Gaussian basis sets with density fitting. Elements beyond Kr have scalar-relativistic core potentials, and lighter ones no relativity.", "search": "The learned potential OrbMol-v2 searched each molecule's shapes, conformers and spins. It sought the path from random guesses with the bonds half made, and by drawing the free molecules together, and followed each saddle down on both sides. Isomers of one complex are taken to interconvert freely.", "structures": "The lowest few forms of each molecule and the lowest path's saddles were relaxed in ωB97X-D3(BJ), in def2-TZVP with def2-SVP on C and H. So were that path's intermediates, and the reactants' complex and the deepest one where the potential binds them by over 34 kJ/mol, in one whole spin. That functional also gave the harmonic vibrations (by finite differences), the dipoles, the Mayer bond orders and the Hirshfeld charges, whose free atoms are spherical, spin-restricted Hartree–Fock ones.", "energies": "Single points on those structures in def2-TZVPD, with no counterpoise correction. ωB97M-V is the main method, and each molecule has the spin that is lowest in it. Open shells are unrestricted, and so is a singlet saddle, pair's complex or molecule with a partly filled d shell, where ωB97X-D3(BJ) finds that lower. Those states were tested for stability only in that functional, from which the others start. The d⁰ molecules of Cr, Ru and Os were tested too, unless a doubt says otherwise, but are taken as open shells only where all four functionals prefer that by 8 kJ/mol or more, since exact exchange favours it. Other singlet molecules are restricted and untested. r²SCAN has no exact exchange, and usually puts barriers too low. Spin–orbit coupling is left out, but for the levels of free O, OH and halogen atoms, which are from separate first-order PBE0 runs in our DFT code.", "CCSD(T)": "On restricted Hartree–Fock orbitals with a frozen core, in def2-TZVPP, plus MP2's change on going to def2-QZVPP. It isn't extrapolated to a complete basis. Transition metals' outer s and p shells, and the d shells of Ga to Br and In to I, are correlated in these valence bases with no counterpoise correction, which overbinds their saddles and complexes (by up to 26 kJ/mol, or 39%, in a few tests in MP2).", "thermal_terms": "Ideal gases at 1 bar, of rigid rotors with unscaled harmonic vibrations, each in one conformer. The entropy of modes under about 100 cm⁻¹ is damped by Grimme's formula. All the methods share these terms.", "rates": "Transition-state theory from the free reactants over each saddle, with Eckart's tunnelling. That is in series with their meeting, as hard spheres 5 Å across, and with the products' parting, by detailed balance with such a meeting (or for a single product, with its falling apart at kT/h). They're forward rates, in the limit of high pressure, with any complex in a steady state. An error of 10 kJ/mol changes one eightfold at 300 °C. The shared entropies' error can be tenfold too, and isn't in the spread."}, "known_errors": ["Against measurements on small molecules, ωB97M-V missed three of our five marks. Its reaction enthalpies are off by 7 kJ/mol on average (8%) in 27 cases with no transition metal, which passed, and by 20 (24%) in 14 with one, which missed. Its 16 rates of abstraction are off threefold on average, which passed. Its 12 other rates are off twentyfold, and their changes between like cases by 106%, which missed. The worst are its only two of transition metals: Ti(NMe2)4 with NH3 is ten million times too slow, for no known reason, and Fe(CO)4 with H2, which changes spin, 20,000 times too fast. Its 20 activation energies are off by 7 kJ/mol (42%), which missed. In that order CCSD(T), which lacks that Ti case, is off by 6%, 16%, elevenfold, eightfold and 21%. Four more cases have no calculated rate. Nearly all the rates are of silanes and germanes, and none is of Mo, W, Ru, Rh or Ir, nor of an exchange between centres, a silylation, an addition to an oxo or a transfer of O.", "In 47 random cases with a rate, most of them small, a separate search from other random starts gave one over ten times higher in 1 (2%), by 300,000 times, and over ten times lower in 2.", "DFT refines only the potential's lowest saddle for a stage, unless that fails. "], "molecules": {"RhCp(CO)2": {"spin": "singlet", "reacting_bonds": ["Rh–C 2.23 Å, order 0.39; summed over that group's 5 donor atoms, 1.68"], "charges_e": ["Rh +0.21"], "dipole_D": 2.34, "symmetry_number": 1}, "AlCl3": {"spin": "singlet", "reacting_bonds": ["Al–Cl 2.07 Å, order 1.27"], "charges_e": ["Al +0.54"], "dipole_D": 0.0, "symmetry_number": 6}, "RhCl(CO)2": {"spin": "singlet", "reacting_bonds": ["Rh–Cl 2.24 Å, order 0.84"], "charges_e": ["Rh +0.27"], "dipole_D": 3.4, "symmetry_number": 1}, "AlCpCl2": {"spin": "singlet", "reacting_bonds": ["Al–C 2.19 Å, order 0.47; summed over that group's 5 donor atoms, 2.18"], "charges_e": ["Al +0.46"], "dipole_D": 4.17, "symmetry_number": 1}}, "reaction_enthalpy_at_298_K_kJ_mol": {"ωB97M-V": 149.2, "PW6B95-D3(BJ)": 140.6, "PBE0-D3(BJ)": 142.0, "r²SCAN-D4": 149.3, "CCSD(T)": 178.1, "range": "37.5 kJ/mol, 25% of their mean size", "signs": "agree"}, "of_which_zero_point_kJ_mol": -0.8, "reaction_entropy_at_298_K_J_mol_K": 25.7, "ωB97M-V_reaction_free_energy_at_1_bar_kJ_mol": {"100 °C": 139.6, "200 °C": 137.1, "300 °C": 134.6, "400 °C": 132.1}, "paths": [{"whole_spin": "singlet", "tries": 64, "path": "The lowest found. A lower one may exist.", "stages": [{"saddle_between": "the reactants' complex and an intermediate with both the old and the new bonds, by descents on the potential, whose saddle is like this one", "imaginary_mode_cm-1": "107i", "enthalpy_over_the_free_reactants_at_298_K_kJ_mol": {"ωB97M-V": 13.7, "PW6B95-D3(BJ)": 9.4, "PBE0-D3(BJ)": 9.5, "r²SCAN-D4": 11.9, "range": "4.3 kJ/mol, 39% of their mean size", "signs": "agree"}, "of_which_zero_point_kJ_mol": -0.2, "entropy_at_298_K_J_mol_K": -186.0, "parting": ["Rh–C 2.22 Å, order 0.43; summed over that group's 5 donor atoms, 1.19", "Al–Cl 2.16 Å, order 0.88"], "forming": ["Rh–Cl 2.88 Å, order 0.26", "Al–C 2.08 Å, order 0.62; summed over that group's 5 donor atoms, 0.70"], "charge_on_the_first_reactants_atoms_e": 0.35, "structure_Å": "Rh 0.00 0.00 0.00; C -0.88 -0.19 2.03; H -1.67 -0.94 2.00; C -1.09 1.24 2.02; H -2.04 1.75 1.87; C 0.14 1.85 2.30; H 0.30 2.93 2.38; C 1.18 0.86 2.41; H 1.92 0.93 3.22; C 0.50 -0.43 2.18; H 0.96 -1.40 2.35; C 0.11 -1.77 -0.43; O 0.19 -2.89 -0.65; C -0.35 0.44 -1.84; O -0.59 0.69 -2.92; Al 2.63 1.29 0.98; Cl 3.99 2.61 1.94; Cl 1.57 2.34 -0.59; Cl 3.48 -0.53 0.31"}, {"no_barrier": "On the potential the free products can fall together into an intermediate with both the old and the new bonds with no barrier. ωB97X-D3(BJ) single points at 17 places on that approach, from +4 to -198 kJ/mol over those molecules in their lowest spins, show none over 4 kJ/mol, though one between two of them wouldn't show, and that functional and basis tend to bind more than ωB97M-V does."}], "lowest_complexes_found": [{"what": "the reactants' complex", "enthalpy_over_the_free_reactants_at_298_K_kJ_mol": {"ωB97M-V": -112.6, "PW6B95-D3(BJ)": -108.7, "PBE0-D3(BJ)": -108.4, "r²SCAN-D4": -102.0, "range": "10.6 kJ/mol, 10% of their mean size", "signs": "agree"}, "entropy_at_298_K_J_mol_K": -189.6, "parting": ["Rh–C 2.20 Å, order 0.46; summed over that group's 5 donor atoms, 1.98", "Al–Cl 2.13 Å, order 1.10"], "forming": ["Rh–Cl 3.69 Å, order 0.03", "Al–C 3.11 Å, order 0.05"], "other_bonds_between_the_two": ["Rh–Al 2.52 Å, order 0.40"], "charge_on_the_first_reactants_atoms_e": 0.48}, {"what": "an intermediate with both the old and the new bonds", "enthalpy_over_the_free_reactants_at_298_K_kJ_mol": {"ωB97M-V": -30.1, "PW6B95-D3(BJ)": -29.5, "PBE0-D3(BJ)": -33.2, "r²SCAN-D4": -27.7, "range": "5.5 kJ/mol, 18% of their mean size", "signs": "agree"}, "entropy_at_298_K_J_mol_K": -177.2, "parting": ["Rh–C 2.39 Å, order 0.34; summed over that group's 5 donor atoms, 0.69", "Al–Cl 2.22 Å, order 0.73"], "forming": ["Rh–Cl 2.41 Å, order 0.49", "Al–C 2.03 Å, order 0.71; summed over that group's 5 donor atoms, 0.95"], "charge_on_the_first_reactants_atoms_e": 0.24}]}], "rates": {"°C": [100, 200, 300, 400], "log10_rate_constant_cm3_per_molecule_and_s": {"ωB97M-V": [-29.2, -24.7, -21.8, -19.8], "PW6B95-D3(BJ)": [-28.0, -23.8, -21.0, -19.1], "PBE0-D3(BJ)": [-28.2, -23.9, -21.2, -19.2], "r²SCAN-D4": [-29.2, -24.7, -21.8, -19.8], "range": [1.2, 0.9, 0.8, 0.7]}, "ωB97M-V_log10_chance_per_collision": [-19.6, -15.1, -12.3, -10.3], "ωB97M-V_limited_at_300_°C_by": "the products' parting, so this is only a ceiling, and the need to line up can make the real rate far lower", "ωB97M-V_tunnelling_factor_at_the_highest_saddle": [1.0, 1.0, 1.0, 1.0]}, "run_times": ["search over shapes, conformers and spins, with the learned potential OrbMol-v2, 4 runs (4 to 15 atoms): 13 to 73 s each on 4 vCPUs (AMD EPYC).", "ωB97X-D3(BJ) relaxations and vibrations, and single points in four functionals, in PySCF, 2 runs (13 to 15 atoms): 547 to 1,182 s each on 8 vCPUs (AMD EPYC).", "ωB97X-D3(BJ) relaxations and vibrations, and single points in four functionals, in PySCF (4 atoms): 68 s on 4 vCPUs (AMD EPYC).", "ωB97X-D3(BJ) relaxations and vibrations, and single points in four functionals, in PySCF (6 atoms): 1,873 s on 16 vCPUs (AMD EPYC).", "search for a reaction's path, with the learned potential OrbMol-v2 (19 atoms): 466 s on 16 vCPUs (Intel Xeon).", "ωB97X-D3(BJ) saddle search and vibrations, and single points in four functionals, in PySCF (19 atoms): 2,786 s on 16 vCPUs (AMD EPYC).", "ωB97X-D3(BJ) single points along a path, in PySCF (19 atoms): 1,363 s on 16 vCPUs (AMD EPYC).", "ωB97X-D3(BJ) relaxation of a complex, its vibrations, and single points in four functionals, in PySCF, 2 runs (19 atoms): 2,172 to 3,646 s each on 16 vCPUs (AMD EPYC).", "CCSD(T) in a triple-zeta basis, and MP2 in that and a quadruple-zeta one, in PySCF (15 atoms): 4,717 s on 32 vCPUs (Intel Xeon).", "CCSD(T) in a triple-zeta basis, and MP2 in that and a quadruple-zeta one, in PySCF (4 atoms): 81 s on 4 vCPUs (AMD EPYC).", "CCSD(T) in a triple-zeta basis, and MP2 in that and a quadruple-zeta one, in PySCF (6 atoms): 564 s on 8 vCPUs (AMD EPYC).", "CCSD(T) in a triple-zeta basis, and MP2 in that and a quadruple-zeta one, in PySCF (13 atoms): 1,716 s on 16 vCPUs (Intel Xeon)."]}